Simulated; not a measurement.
{"subject": "Diffusion of N as an interstitial along the (101) twin boundary of TiSi2 (C54)", "series": ["Interstitials diffusing along the (101) twin boundary of TiSi2 (C54), in which the moving element changes", "Diffusion of N as an interstitial along grain boundaries of TiSi2 (C54), in which the boundary changes"], "method": "Plane-wave PAW r²SCAN, at a cutoff of 510 eV, with no spin–orbit coupling, zero-point energy, tunnelling or entropy. The periodic cell has 168 sites and one defect, 9.6 Å from its images. Its size is fixed, as are the atoms at its second boundary, 14.5 Å away. The perfect crystal's cell has 96 sites, and meshes that are about as dense. A learned potential proposed the defect's forms and the hops between them, some of several atoms at once, within about 4.5 Å of the boundary. An optimiser of ours then relaxed on r²SCAN's forces the forms that might be lowest, and the forms and saddles of the lowest routes, aiming at 0.03 eV/Å, on 6 k-points and with a Gaussian smearing of 0.25 eV. Those runs had no spin. Hops in which atoms pass from site to site in a ring round the cell, or that take an antisite about half its width from the rest of the defect, were left out. Each relaxed hop was traced from end to end, in steps that move no atom by more than about 1 Å, so a short one may have no points but its ends and its top. No frequencies were calculated. Each energy is a single point on 24 k-points, with a search for lower electronic states, extrapolated from a smearing of 0.15 eV. There the program solves a few k-points and interpolates to the rest, and the search's trials take a coarser mesh. The other methods are such single points on r²SCAN's deciding structures, on 24 k-points, scaled to their own volume of TiSi2: PBEsol (480 eV, lengths × 0.996) and RPBE (480 eV, lengths × 1.0114). Lengths, charges and moments are r²SCAN's. A route is a chain of hops that carries N on without end, at least partly along the named direction, and its migration barrier is its highest point over that defect's lowest form. Each migration barrier counts from the lowest state in its own cell, so where the boundary binds the mover it can have a higher one than the crystal and still carry more.", "known_errors": "In random cases without a gap, a second search, twice as hard and on another potential, changed the easiest direction's value by 0.03 eV on average (2% of the mean value), and by over 0.1 eV in 4 of 32, and the other direction's by 0.02 eV on average (1% of the mean value), and by over 0.1 eV in 3 of 32. In tests, mostly of metals' grain boundaries, a new search in a cell of about twice the area changed the easiest direction's value by 0.15 eV on average (8% of the mean value), and by over 0.1 eV in 7 of 12, and the other direction's by 0.13 eV on average (6% of the mean value), and by over 0.1 eV in 3 of 11. One ordered boundary or interface at 0 K isn't a real one, which is more disordered and has many routes.", "lab_check": "Too few measurements could be compared to pass or fail our migration barriers in conducting compounds. The mean error of r²SCAN was 1.56 eV for 3 loosely measured activation energies of guests in films of TiN (205% of their size, with all of ours too high). Such measurements disagree widely, and a film may have open gaps between its grains.", "clean_boundary": {"method": "r²SCAN", "crystal": "C54", "disorientation_deg": 58.59, "energy_J_m2": 0.306, "excess_volume_A": -0.12, "work_of_separation_J_m2": 3.55, "roomiest_hole_radius_A": 1.76, "roomiest_hole_radius_in_the_bulk_A": 1.74, "repeat_in_coincidence_cells": 1, "found_by": "A search of 928 trials on interatomic potentials, ranked by the learned PET-MAD, varied the grains' slide, the boundary's number of atoms and its repeat, at the crystal's composition. r²SCAN relaxed the lowest candidates, and this is the lowest of those that ended soundly, or the simplest that ties with it."}, "in_the_perfect_crystal": [{"defect": "N as an interstitial", "searched": {"PET-MAD": {"starts": 41, "forms": 6, "paths": 241}, "r²SCAN": {"forms": 4, "paths": 4, "further_tops_looked_at": 47}}, "forms": [{"form": "A", "N": {"neighbours_A": {"Si": [1.74, 1.74], "Ti": [1.88]}, "next_atom_beyond_those_A": 2.3, "Voronoi_volume_A3": 9.1, "Bader_charge_e": -2.22}, "over_the_lowest_form_eV": {"r²SCAN": 0.0}}, {"form": "B", "N": {"neighbours_A": {"Si": [1.81, 1.84, 1.91], "Ti": [1.89]}, "next_atom_beyond_those_A": 2.32, "Voronoi_volume_A3": 8.7, "Bader_charge_e": -2.31}, "over_the_lowest_form_eV": {"r²SCAN": 0.62}}, {"form": "C", "N": {"neighbours_A": {"Si": [1.76, 1.84], "Ti": [1.87, 2.02]}, "next_atom_beyond_those_A": 2.55, "Voronoi_volume_A3": 9.0, "Bader_charge_e": -2.11}, "over_the_lowest_form_eV": {"r²SCAN": 0.73}}], "main_hops": [{"hop": 1, "between_forms": ["B", "C"], "atoms_that_move_A": [["N", 0.44]], "N_at_the_top": {"neighbours_A": {"Si": [1.76, 1.84], "Ti": [1.87, 2.02]}, "next_atom_beyond_those_A": 2.55, "Voronoi_volume_A3": 9.0, "Bader_charge_e": -2.11}, "top": "Its higher end, as no barrier was found between the two.", "top_over_its_two_ends_eV": {"r²SCAN": [0.11, 0.0]}, "top_over_the_lowest_form_eV": {"r²SCAN": 0.73}}, {"hop": 2, "between_forms": ["B", "B"], "atoms_that_move_A": [["N", 2.49]], "N_at_the_top": {"neighbours_A": {"Si": [1.69, 1.71]}, "next_atom_beyond_those_A": 2.15, "Voronoi_volume_A3": 9.5, "Bader_charge_e": -2.22}, "top_over_its_two_ends_eV": {"r²SCAN": [0.28, 0.28]}, "top_over_the_lowest_form_eV": {"r²SCAN": 0.91}}, {"hop": 3, "between_forms": ["B", "C"], "atoms_that_move_A": [["N", 1.72]], "N_at_the_top": {"neighbours_A": {"Si": [1.71, 1.96], "Ti": [1.84]}, "next_atom_beyond_those_A": 2.33, "Voronoi_volume_A3": 9.3, "Bader_charge_e": -2.02}, "top_over_its_two_ends_eV": {"r²SCAN": [0.31, 0.2]}, "top_over_the_lowest_form_eV": {"r²SCAN": 0.93}}], "lowest_route_in_any_direction": {"hops_in_a_repeat": 6, "repeat_A": 5.92, "highest_hop": 3, "migration_barrier_eV": {"r²SCAN": 0.93, "PBEsol": 0.81, "RPBE": 0.82}}}], "at_the_boundary": [{"defect": "N as an interstitial", "searched": {"PET-MAD": {"starts": 104, "forms": 36, "paths": 767}, "r²SCAN": {"forms": 15, "paths": 17, "further_tops_looked_at": 22}}, "forms": [{"form": "A", "N": {"height_A": 0.0, "neighbours_A": {"Si": [1.84, 1.86, 1.88], "Ti": [2.08, 2.08]}, "next_atom_beyond_those_A": 2.43, "Voronoi_volume_A3": 8.3, "Bader_charge_e": -2.37}, "over_the_lowest_form_eV": {"r²SCAN": 0.0}}, {"form": "B", "N": {"height_A": 1.18, "neighbours_A": {"Si": [1.71, 1.72], "Ti": [1.94]}, "next_atom_beyond_those_A": 2.28, "Voronoi_volume_A3": 9.1, "Bader_charge_e": -2.27}, "over_the_lowest_form_eV": {"r²SCAN": 0.45}}, {"form": "C", "N": {"height_A": 0.74, "neighbours_A": {"Si": [1.72, 1.75, 1.88]}, "next_atom_beyond_those_A": 2.2, "Voronoi_volume_A3": 8.9, "Bader_charge_e": -2.4}, "over_the_lowest_form_eV": {"r²SCAN": 0.68}}, {"form": "D", "N": {"height_A": 3.28, "neighbours_A": {"Si": [1.72, 1.72], "Ti": [1.89]}, "next_atom_beyond_those_A": 2.33, "Voronoi_volume_A3": 9.1, "Bader_charge_e": -2.23}, "over_the_lowest_form_eV": {"r²SCAN": 0.8}}, {"form": "E", "N": {"height_A": 1.0, "neighbours_A": {"Si": [1.79, 1.82, 1.92], "Ti": [2.03, 2.1]}, "next_atom_beyond_those_A": 2.56, "Voronoi_volume_A3": 8.3, "Bader_charge_e": -2.39}, "over_the_lowest_form_eV": {"r²SCAN": 0.96}}, {"form": "F", "N": {"height_A": 3.0, "neighbours_A": {"Si": [1.82, 1.83, 1.91], "Ti": [1.92]}, "next_atom_beyond_those_A": 2.33, "Voronoi_volume_A3": 8.8, "Bader_charge_e": -2.3}, "over_the_lowest_form_eV": {"r²SCAN": 1.08}}, {"form": "G", "N": {"height_A": 4.46, "neighbours_A": {"Si": [1.81, 1.83, 1.9], "Ti": [1.91]}, "next_atom_beyond_those_A": 2.3, "Voronoi_volume_A3": 8.6, "Bader_charge_e": -2.34}, "over_the_lowest_form_eV": {"r²SCAN": 1.11}}, {"form": "H", "N": {"height_A": 2.48, "neighbours_A": {"Si": [1.7, 1.87, 2.01]}, "next_atom_beyond_those_A": 2.33, "Voronoi_volume_A3": 9.1, "Bader_charge_e": -2.26}, "over_the_lowest_form_eV": {"r²SCAN": 1.29}}, {"form": "I", "N": {"height_A": 2.26, "neighbours_A": {"Si": [1.71, 1.83, 2.01]}, "next_atom_beyond_those_A": 2.3, "Voronoi_volume_A3": 9.1, "Bader_charge_e": -2.27}, "over_the_lowest_form_eV": {"r²SCAN": 1.37}}, {"form": "J", "N": {"height_A": 2.45, "neighbours_A": {"Si": [1.79, 1.85, 1.93], "Ti": [1.9]}, "next_atom_beyond_those_A": 2.31, "Voronoi_volume_A3": 8.6, "Bader_charge_e": -2.31}, "over_the_lowest_form_eV": {"r²SCAN": 1.42}}, {"form": "K", "N": {"height_A": 1.66, "neighbours_A": {"Si": [1.76, 1.81], "Ti": [1.89, 1.98]}, "next_atom_beyond_those_A": 2.66, "Voronoi_volume_A3": 8.9, "Bader_charge_e": -2.14}, "over_the_lowest_form_eV": {"r²SCAN": 1.49}}], "main_hops": [{"hop": 1, "between_forms": ["E", "C"], "atoms_that_move_A": [["N", 1.32]], "N_at_the_top": {"height_A": 0.81, "neighbours_A": {"Si": [1.81, 1.83, 2.0, 2.05], "Ti": [2.14]}, "next_atom_beyond_those_A": 2.65, "Voronoi_volume_A3": 8.6, "Bader_charge_e": -2.37}, "top_over_its_two_ends_eV": {"r²SCAN": [0.07, 0.36]}, "top_over_the_lowest_form_eV": {"r²SCAN": 1.03}}, {"hop": 2, "between_forms": ["B", "C"], "atoms_that_move_A": [["N", 1.54]], "N_at_the_top": {"height_A": 0.92, "neighbours_A": {"Si": [1.74, 1.75]}, "next_atom_beyond_those_A": 1.95, "Voronoi_volume_A3": 9.3, "Bader_charge_e": -2.19}, "top_over_its_two_ends_eV": {"r²SCAN": [0.71, 0.49]}, "top_over_the_lowest_form_eV": {"r²SCAN": 1.16}}, {"hop": 3, "between_forms": ["E", "B"], "atoms_that_move_A": [["N", 1.77]], "N_at_the_top": {"height_A": 1.31, "neighbours_A": {"Si": [1.72], "Ti": [1.88, 1.9]}, "next_atom_beyond_those_A": 2.36, "Voronoi_volume_A3": 9.3, "Bader_charge_e": -1.85}, "top_over_its_two_ends_eV": {"r²SCAN": [0.65, 1.16]}, "top_over_the_lowest_form_eV": {"r²SCAN": 1.61}}, {"hop": 4, "between_forms": ["F", "G"], "atoms_that_move_A": [["N", 1.72]], "N_at_the_top": {"height_A": 4.05, "neighbours_A": {"Si": [1.74, 1.96, 2.04, 2.21], "Ti": [2.18, 2.18]}, "next_atom_beyond_those_A": 3.0, "Voronoi_volume_A3": 8.7, "Bader_charge_e": -2.29}, "top_over_its_two_ends_eV": {"r²SCAN": [0.54, 0.51]}, "top_over_the_lowest_form_eV": {"r²SCAN": 1.62}}, {"hop": 5, "between_forms": ["I", "K"], "atoms_that_move_A": [["N", 1.42]], "N_at_the_top": {"height_A": 1.82, "neighbours_A": {"Si": [1.77, 1.79, 1.85], "Ti": [1.97]}, "next_atom_beyond_those_A": 2.67, "Voronoi_volume_A3": 8.9, "Bader_charge_e": -2.33}, "top_over_its_two_ends_eV": {"r²SCAN": [0.25, 0.14]}, "top_over_the_lowest_form_eV": {"r²SCAN": 1.63}}, {"hop": 6, "between_forms": ["J", "D"], "atoms_that_move_A": [["N", 1.88]], "N_at_the_top": {"height_A": 2.75, "neighbours_A": {"Si": [1.84, 2.07, 2.31], "Ti": [1.87, 1.93]}, "next_atom_beyond_those_A": 2.78, "Voronoi_volume_A3": 9.2, "Bader_charge_e": -1.93}, "top_over_its_two_ends_eV": {"r²SCAN": [0.25, 0.87]}, "top_over_the_lowest_form_eV": {"r²SCAN": 1.67}}, {"hop": 7, "between_forms": ["H", "K"], "atoms_that_move_A": [["N", 1.12]], "N_at_the_top": {"height_A": 1.94, "neighbours_A": {"Si": [1.72, 1.82], "Ti": [2.0, 2.06]}, "next_atom_beyond_those_A": 2.38, "Voronoi_volume_A3": 8.9, "Bader_charge_e": -2.21}, "top_over_its_two_ends_eV": {"r²SCAN": [0.42, 0.22]}, "top_over_the_lowest_form_eV": {"r²SCAN": 1.71}}], "lowest_route_along_[010]": {"hops_in_a_repeat": 9, "repeat_A": {"[010]": 8.23, "[-101]": 0.0}, "highest_hop": 7, "migration_barrier_eV": {"r²SCAN": 1.71, "PBEsol": 1.63, "RPBE": 1.47}}, "lowest_route_along_[-101]": {"hops_in_a_repeat": 6, "repeat_A": {"[010]": 0.0, "[-101]": 4.89}, "highest_hop": 3, "migration_barrier_eV": {"r²SCAN": 1.61, "PBEsol": 1.53, "RPBE": 1.29}}}], "result": {"in the perfect crystal": {"migration_barrier_eV": {"r²SCAN": 0.93, "PBEsol": 0.81, "RPBE": 0.82}}, "along [010]": {"migration_barrier_eV": {"r²SCAN": 1.71, "PBEsol": 1.63, "RPBE": 1.47}}, "along [-101]": {"migration_barrier_eV": {"r²SCAN": 1.61, "PBEsol": 1.53, "RPBE": 1.29}}, "segregation_energy_eV_negative_if_bound": {"r²SCAN": -0.47, "PBEsol": -0.57, "RPBE": -0.39}, "easiest_top_over_the_lowest_state_in_the_perfect_crystal_eV": {"r²SCAN": 1.14, "PBEsol": 0.96, "RPBE": 0.9}, "easiest_direction_less_the_perfect_crystal_eV": {"r²SCAN": 0.68, "PBEsol": 0.72, "RPBE": 0.47}, "agreement": "The methods agree on the sign. In r²SCAN, PBEsol and RPBE the migration barrier is higher along the boundary. They span 0.25 eV, or 35% of the largest.", "with_the_segregation_energy_counted": {"about": "That difference plus the segregation energy is the change in the activation energy of the flux that this defect carries, while it's dilute and in equilibrium with the perfect crystal. A strongly bound one soon fills its sites, and then gains less. Another defect may carry more.", "easiest_direction_less_the_perfect_crystal_eV": {"r²SCAN": 0.21, "PBEsol": 0.15, "RPBE": 0.08}, "agreement": "The methods agree on the sign. In r²SCAN, PBEsol and RPBE that flux has a higher activation energy along the boundary. They span 0.13 eV, or 62% of the largest."}, "log10_rates": {"about": "The common logarithm of (kT/h) exp(−E/kT), per second, with that migration barrier as E. The prefactor is assumed, and entropies and correlation are left out, so it may be off by a few powers of ten. It's for a defect that is already there.", "at_100_C": {"easiest direction": {"r²SCAN": -8.9, "PBEsol": -7.8, "RPBE": -4.5, "spread": 4.4}, "perfect crystal": {"r²SCAN": 0.3, "PBEsol": 2.0, "RPBE": 1.8, "spread": 1.7}}, "at_400_C": {"easiest direction": {"r²SCAN": 1.1, "PBEsol": 1.7, "RPBE": 3.5, "spread": 2.4}, "perfect crystal": {"r²SCAN": 6.2, "PBEsol": 7.1, "RPBE": 7.0, "spread": 0.9}}}}, "structures": {"of": "N as an interstitial, at the boundary, relaxed in r²SCAN", "cell_A": [[8.228, 4.885, 0.0], [-8.228, 4.885, 0.0], [0.0, 0.0, 28.9399]], "boundary_at_z_A": 14.47, "symbols": "Si Si Si Si Ti Ti Ti Ti Ti Ti Si Si Si Si Ti Ti Ti Ti Ti Ti Si Si Si Si Si Si Si Si Ti Ti Ti Ti Si Si Si Si Si Si Si Si Ti Ti Ti Ti Si Si Si Si Si Si Si Si Ti Ti Si Si Si Si Ti Ti Ti Ti Si Si Si Si Si Si Si Si Ti Ti Ti Ti Si Si Si Si Si Si Si Si Ti Ti Ti Ti Si Si Si Si Si Si Si Si Si Si Si Si Si Si Si Si Ti Ti Ti Ti Si Si Si Si Si Si Si Si Ti Ti Ti Ti Si Si Si Si Si Si Si Si Ti Ti Si Si Si Si Ti Ti Ti Ti Si Si Si Si Si Si Si Si Ti Ti Ti Ti Si Si Si Si Si Si Si Si Ti Ti Ti Ti Si Si Si Si Si Si Si Si N", "lowest_form_A": [[2.46, 2.66, 0.0], [7.82, 2.87, 0.0], [4.52, 0.43, 0.0], [1.66, 0.22, 0.0], [5.16, 2.87, 0.0], [7.18, 0.42, 0.0], [1.04, 1.7, 1.98], [3.08, 4.14, 1.98], [1.04, 1.7, 26.96], [3.08, 4.14, 26.96], [2.46, 7.55, 0.0], [7.82, 7.75, 0.0], [4.52, 5.31, 0.0], [1.66, 5.1, 0.0], [5.16, 7.75, 0.0], [7.18, 5.31, 0.0], [1.04, 6.58, 1.98], [3.08, 9.02, 1.98], [1.04, 6.58, 26.96], [3.08, 9.02, 26.96], [0.29, 4.14, 2.03], [3.82, 1.69, 2.03], [5.88, 4.15, 2.06], [6.47, 1.7, 2.06], [1.76, 2.96, 4.09], [2.35, 0.51, 4.09], [4.42, 2.98, 4.12], [7.92, 0.54, 4.12], [5.14, 0.54, 4.12], [7.2, 2.98, 4.12], [3.09, 1.8, 6.16], [1.03, 4.24, 6.16], [0.31, 1.8, 6.18], [3.8, 4.25, 6.18], [6.47, 4.26, 6.19], [5.87, 1.82, 6.19], [2.36, 3.08, 8.24], [1.76, 0.64, 8.24], [7.92, 3.09, 8.24], [4.42, 0.64, 8.25], [5.14, 3.09, 8.27], [7.21, 0.64, 8.26], [3.08, 4.36, 10.33], [1.04, 1.92, 10.33], [0.32, 4.35, 10.31], [3.81, 1.91, 10.32], [6.46, 1.93, 10.31], [5.86, 4.39, 10.34], [2.36, 0.76, 12.39], [1.76, 3.2, 12.4], [7.94, 0.74, 12.38], [4.41, 3.2, 12.42], [7.19, 3.2, 12.39], [5.17, 0.74, 12.41], [5.7, 2.06, 14.47], [0.4, 2.05, 14.47], [3.74, 4.47, 14.47], [6.7, 4.91, 14.47], [3.06, 2.03, 14.47], [1.04, 4.49, 14.47], [7.19, 3.2, 16.55], [5.17, 0.74, 16.53], [7.94, 0.74, 16.56], [4.41, 3.2, 16.52], [2.36, 0.76, 16.55], [1.76, 3.2, 16.54], [6.46, 1.93, 18.63], [5.86, 4.39, 18.6], [3.81, 1.91, 18.62], [0.32, 4.35, 18.63], [3.08, 4.36, 18.61], [1.04, 1.92, 18.61], [5.14, 3.09, 20.67], [7.2, 0.64, 20.68], [7.92, 3.09, 20.7], [4.42, 0.64, 20.69], [1.76, 0.64, 20.7], [2.36, 3.08, 20.7], [5.87, 1.82, 22.75], [6.47, 4.26, 22.75], [3.8, 4.25, 22.76], [0.31, 1.8, 22.76], [1.03, 4.24, 22.78], [3.09, 1.8, 22.78], [5.14, 0.54, 24.82], [7.2, 2.98, 24.82], [7.92, 0.54, 24.82], [4.42, 2.98, 24.82], [1.76, 2.96, 24.85], [2.35, 0.51, 24.85], [5.87, 4.15, 26.88], [6.47, 1.7, 26.88], [0.29, 4.14, 26.91], [3.82, 1.69, 26.91], [0.29, 9.02, 2.03], [3.82, 6.58, 2.04], [5.88, 9.03, 2.06], [6.47, 6.59, 2.06], [1.76, 7.84, 4.09], [2.35, 5.4, 4.09], [4.42, 7.87, 4.12], [7.92, 5.42, 4.12], [5.14, 5.42, 4.12], [7.2, 7.86, 4.12], [3.09, 6.69, 6.16], [1.03, 9.13, 6.16], [0.31, 6.69, 6.18], [3.8, 9.13, 6.18], [6.47, 9.14, 6.19], [5.87, 6.7, 6.19], [2.36, 7.96, 8.25], [1.76, 5.52, 8.24], [7.92, 7.97, 8.25], [4.42, 5.53, 8.25], [5.14, 7.97, 8.27], [7.2, 5.53, 8.27], [3.08, 9.24, 10.32], [1.03, 6.8, 10.32], [0.31, 9.24, 10.3], [3.81, 6.79, 10.32], [6.47, 6.82, 10.35], [5.88, 9.26, 10.33], [2.36, 5.64, 12.39], [1.77, 8.08, 12.37], [7.95, 5.66, 12.39], [4.39, 8.09, 12.4], [7.17, 8.08, 12.47], [5.17, 5.64, 12.49], [5.7, 7.23, 14.47], [0.46, 6.86, 14.47], [3.73, 9.37, 14.47], [6.6, 9.57, 14.47], [3.06, 6.92, 14.47], [1.02, 9.35, 14.47], [7.18, 8.08, 16.47], [5.17, 5.64, 16.45], [7.95, 5.66, 16.55], [4.39, 8.09, 16.54], [2.37, 5.64, 16.55], [1.77, 8.08, 16.57], [6.47, 6.82, 18.59], [5.88, 9.26, 18.61], [3.81, 6.79, 18.62], [0.31, 9.24, 18.64], [3.08, 9.24, 18.61], [1.03, 6.8, 18.62], [5.14, 7.97, 20.67], [7.2, 5.53, 20.67], [7.92, 7.97, 20.69], [4.42, 5.53, 20.69], [1.76, 5.52, 20.7], [2.36, 7.96, 20.69], [5.87, 6.7, 22.75], [6.47, 9.14, 22.75], [3.8, 9.13, 22.76], [0.31, 6.69, 22.76], [1.03, 9.13, 22.78], [3.09, 6.69, 22.78], [5.14, 5.42, 24.82], [7.2, 7.86, 24.82], [7.92, 5.42, 24.82], [4.42, 7.87, 24.82], [1.76, 7.84, 24.85], [2.35, 5.4, 24.85], [5.87, 9.03, 26.88], [6.47, 6.59, 26.88], [0.29, 9.02, 26.91], [3.82, 6.58, 26.9], [7.21, 3.15, 14.47]], "top_of_the_easiest_route_A": [[2.46, 2.66, 0.0], [7.82, 2.87, 0.0], [4.52, 0.43, 0.0], [1.66, 0.22, 0.0], [5.16, 2.87, 0.0], [7.18, 0.42, 0.0], [1.04, 1.7, 1.98], [3.08, 4.14, 1.98], [1.04, 1.7, 26.96], [3.08, 4.14, 26.96], [2.46, 7.55, 0.0], [7.82, 7.75, 0.0], [4.52, 5.31, 0.0], [1.66, 5.1, 0.0], [5.16, 7.75, 0.0], [7.18, 5.31, 0.0], [1.04, 6.58, 1.98], [3.08, 9.02, 1.98], [1.04, 6.58, 26.96], [3.08, 9.02, 26.96], [0.29, 4.14, 2.03], [3.82, 1.69, 2.03], [5.88, 4.15, 2.06], [6.47, 1.7, 2.06], [1.77, 2.96, 4.08], [2.36, 0.51, 4.08], [4.43, 2.98, 4.11], [7.92, 0.54, 4.11], [5.14, 0.54, 4.11], [7.21, 2.98, 4.11], [3.1, 1.8, 6.15], [1.03, 4.25, 6.16], [0.32, 1.8, 6.17], [3.81, 4.25, 6.17], [6.48, 4.26, 6.18], [5.88, 1.82, 6.17], [2.37, 3.08, 8.23], [1.78, 0.64, 8.23], [7.93, 3.09, 8.22], [4.44, 0.64, 8.22], [5.15, 3.09, 8.24], [7.22, 0.63, 8.23], [3.08, 4.35, 10.32], [1.05, 1.92, 10.31], [0.3, 4.36, 10.3], [3.85, 1.91, 10.29], [6.48, 1.93, 10.23], [5.87, 4.38, 10.32], [2.33, 0.74, 12.39], [1.71, 3.2, 12.4], [8.04, 0.75, 12.42], [4.28, 3.21, 12.39], [7.31, 3.26, 12.32], [5.08, 0.68, 12.34], [5.66, 2.32, 14.77], [0.38, 2.04, 14.5], [3.75, 4.45, 14.52], [6.6, 4.64, 14.52], [3.04, 2.04, 14.48], [1.02, 4.5, 14.48], [7.18, 3.22, 16.55], [5.12, 0.74, 16.55], [7.89, 0.76, 16.55], [4.33, 3.21, 16.66], [2.34, 0.75, 16.56], [1.73, 3.2, 16.56], [6.45, 1.93, 18.63], [5.86, 4.38, 18.63], [3.77, 1.91, 18.67], [0.29, 4.36, 18.64], [3.06, 4.36, 18.64], [1.01, 1.92, 18.63], [5.12, 3.09, 20.7], [7.19, 0.65, 20.69], [7.91, 3.09, 20.7], [4.42, 0.64, 20.71], [1.74, 0.64, 20.7], [2.34, 3.08, 20.71], [5.86, 1.82, 22.76], [6.47, 4.26, 22.76], [3.79, 4.25, 22.77], [0.3, 1.81, 22.76], [1.01, 4.25, 22.79], [3.08, 1.8, 22.79], [5.14, 0.54, 24.83], [7.2, 2.98, 24.83], [7.92, 0.54, 24.83], [4.42, 2.98, 24.83], [1.76, 2.96, 24.86], [2.35, 0.52, 24.86], [5.87, 4.15, 26.88], [6.47, 1.7, 26.88], [0.29, 4.14, 26.91], [3.82, 1.69, 26.91], [0.29, 9.02, 2.03], [3.82, 6.58, 2.03], [5.88, 9.03, 2.06], [6.47, 6.59, 2.06], [1.77, 7.84, 4.08], [2.36, 5.4, 4.09], [4.43, 7.87, 4.11], [7.92, 5.42, 4.11], [5.14, 5.42, 4.11], [7.21, 7.86, 4.11], [3.1, 6.69, 6.16], [1.04, 9.13, 6.16], [0.32, 6.69, 6.17], [3.81, 9.13, 6.17], [6.48, 9.14, 6.17], [5.88, 6.7, 6.18], [2.37, 7.96, 8.24], [1.76, 5.52, 8.24], [7.93, 7.96, 8.24], [4.43, 5.52, 8.24], [5.15, 7.96, 8.25], [7.21, 5.53, 8.25], [3.11, 9.24, 10.32], [1.03, 6.8, 10.34], [0.35, 9.26, 10.25], [3.82, 6.78, 10.32], [6.49, 6.82, 10.35], [5.9, 9.25, 10.3], [2.41, 5.63, 12.41], [1.83, 8.07, 12.41], [7.96, 5.71, 12.43], [4.41, 8.02, 12.43], [7.17, 8.11, 12.48], [5.2, 5.61, 12.47], [5.77, 7.07, 14.5], [0.45, 6.94, 14.55], [3.74, 9.37, 14.47], [6.46, 9.48, 14.55], [3.09, 6.9, 14.49], [1.03, 9.36, 14.46], [7.19, 8.07, 16.52], [5.13, 5.64, 16.52], [7.92, 5.64, 16.53], [4.4, 8.07, 16.55], [2.34, 5.65, 16.57], [1.76, 8.09, 16.57], [6.45, 6.82, 18.62], [5.87, 9.26, 18.63], [3.8, 6.8, 18.64], [0.29, 9.24, 18.63], [3.07, 9.24, 18.63], [1.02, 6.8, 18.63], [5.12, 7.97, 20.69], [7.19, 5.54, 20.69], [7.9, 7.98, 20.7], [4.41, 5.53, 20.7], [1.74, 5.52, 20.71], [2.35, 7.96, 20.71], [5.86, 6.7, 22.76], [6.46, 9.15, 22.76], [3.79, 9.13, 22.77], [0.3, 6.69, 22.77], [1.02, 9.13, 22.79], [3.08, 6.69, 22.79], [5.14, 5.42, 24.83], [7.2, 7.87, 24.82], [7.92, 5.43, 24.83], [4.42, 7.87, 24.83], [1.76, 7.84, 24.86], [2.35, 5.4, 24.86], [5.87, 9.03, 26.88], [6.47, 6.59, 26.88], [0.29, 9.02, 26.91], [3.82, 6.58, 26.91], [6.18, 2.01, 13.16]]}, "run_times": ["search for forms and paths on the learned potential PET-MAD (169 atoms): 5,138 s on 16 vCPUs (Intel Xeon).", "r²SCAN relaxations of forms, paths and saddles in the DFT code, 81 runs (97 to 169 atoms): 70 to 7,962 s each on 8 vCPUs (AMD EPYC, AMD EPYC 9755, Intel Xeon, Intel Xeon 6975P-C, Intel Xeon Platinum 8259CL).", "search for forms and paths on the learned potential PET-MAD, 24 runs (97 to 169 atoms): 2 to 1,596 s each on 8 vCPUs (AMD EPYC, Intel Xeon).", "r²SCAN single point, with a search for lower electronic states, in the DFT code, 19 runs (168 to 169 atoms): 37 to 55 s each on one H100.", "PBEsol stresses of the perfect crystal, for its lattice, in the DFT code (6 atoms): 76 s on 16 vCPUs (AMD EPYC).", "PBEsol single point, with a search for lower electronic states, in the DFT code, 5 runs (168 to 169 atoms): 23 to 24 s each on one H100.", "RPBE stresses of the perfect crystal, for its lattice, in the DFT code (6 atoms): 59 s on 16 vCPUs (AMD EPYC).", "RPBE single point, with a search for lower electronic states, in the DFT code, 5 runs (168 to 169 atoms): 22 to 30 s each on one H100.", "r²SCAN single point, with a search for lower electronic states, in the DFT code, 7 runs (96 to 97 atoms): 402 to 1,442 s each on 8 vCPUs (AMD EPYC, Intel Xeon).", "PBEsol single point, with a search for lower electronic states, in the DFT code, 4 runs (96 to 97 atoms): 216 to 330 s each on 8 vCPUs (AMD EPYC, AMD EPYC 9755, Intel Xeon).", "RPBE single point, with a search for lower electronic states, in the DFT code, 4 runs (96 to 97 atoms): 206 to 350 s each on 8 vCPUs (AMD EPYC, Intel Xeon)."]}